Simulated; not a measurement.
{"property": "structure and energy of a dislocation's core", "host": "BAs", "host_structure": "zinc-blende", "dislocation": "perfect screw dislocation", "burgers_vector": "1/2⟨110⟩, 3.38 Å long", "line": "⟨110⟩", "form": "shuffle set, in the middle of a six-membered ring (rings as seen along the line)", "series": "The perfect screw dislocation by host and by form, and the dislocations of BAs.", "cell": "A periodic cell of 288 atoms, 6.8 Å long along the line, has two straight dislocations of opposite sign. Each lies 17 Å from the nearest other, and the cell was strained to cancel its mean stress, except along the line. They were begun undissociated, and the cell is too small for widely split partials.", "method": "Plane-wave PAW DFT, at 0 K, with no vibrations or spin–orbit coupling. Every run has a cutoff of 330 eV (the middle of its fade, and below the program's default for many elements), with the DFT code's larger frozen core for As, and Gaussian smearing of 0.01 eV. r²SCAN relaxed the structures, at its own lattice. The values in HSE06 and a dielectric-dependent r²SCAN hybrid (10.7% exact exchange, which is 1/ε∞ in r²SCAN) are single points on those. Each supercell's energy follows the DFT code's search for lower electronic states, magnetic ones included. Forces are under 0.005 eV/Å on a 1×1×2 k-mesh that is shifted by a quarter step. The final energies and bands are on Γ-centred meshes, of 1×1×6 in r²SCAN, and 1×1×4 in HSE06 and the dielectric-dependent r²SCAN hybrid.", "search": "Classical potentials, fitted to other crystals of this sort or to this one, relaxed 7580 starts from elasticity, some after heating. DFT relaxed 2 of their low or well-known forms. It also relaxed 2 from further searches in this crystal or its relatives, by DFT or with a potential's help. The learned potential PET-MAD then relaxed 320 random leaps from the lowest, and DFT relaxed 1 of its other forms. Only neutral, stoichiometric cells of this period were tried.", "definition": "Energies are for each Å of one dislocation, as the mean of the two. The excess is over the same atoms in the perfect crystal, and depends on this cell. The core's energy is that less the array's anisotropic elastic energy, such that a lone dipole of width d along x has 2 E_core + 2 K ln(d/b). So it depends on the choice of b as the core's radius. The excess volume is the cell's over the crystal's for the same atoms, at the crystal's length along the line. Forms are compared by the core's energy, with r²SCAN's elastic energies in every method.", "known_errors": "This kind of calculation missed its check against measurements. Only 4 of 11 HSE06 level depths were within a factor of 1.5 (median error 61%), and those of partials in CdTe, ZnSe and GaN, which charge each other in these cells, were 680–850% too deep. r²SCAN matched 9 of 11 imaged forms, no better than guessing, missing AlN's edge and GaN's mixed core. Two spacings in CdTe were 1% and 11% too wide. Energies and bond lengths are unchecked. For the lowest forms of 12 partials and Lomer dislocations, a cell with 1.8 times the atoms changed the core's energy by 0.005 eV/Å (2%) on average, and the array's HSE06 gap by 0.05 eV (5%). Split and metallic cores can change several times as much. In 19 random cases, twice as many leaps from another seed found a lower form twice, by up to 0.015 eV/Å (4%), and once missed the first search's, by 0.07 eV/Å (12%). In 58 tests of r²SCAN, PBEsol and RPBE on small cells, these settings gave forces within 0.5% of those at 600 eV with the default cores.", "doubts": ["Some of these results are doubtful; see the notes after them."], "excess_energy_eV_per_ang": {"r²SCAN": 1.738, "HSE06": 1.773, "dielectric-dependent r²SCAN hybrid": 1.792}, "in_r²SCAN": {"core_energy_eV_per_ang": 0.955, "elastic_energy_eV_per_ang": 0.783, "prefactor_K_eV_per_ang": 0.751, "excess_volume_ang3_per_ang": 1.9, "crystal": {"lattice_ang": {"a": 4.785}, "stiffness_GPa": {"C11": 289, "C12": 66, "C44": 157}}}, "forms": {"energy_over_r²SCAN's_lowest_form_eV_per_ang": {"a bonding from a further search, split or spread over 7 Å": {"r²SCAN": 0.0, "HSE06": 0.0, "dielectric-dependent r²SCAN hybrid": 0.0}}}, "Kohn_Sham_levels": {"about": "In eV above the perfect crystal's valence edge, as the potential at the atoms farthest from the cores places it, and at the mesh's k-points. Each lowest_empty_level includes any fall that r²SCAN finds on a mesh with 3×3 points across the line, which catches valleys away from Γ. They include the shifts from the array's strain. Where has_gap is false, bands overlap or are partly filled. bands has up to four filled and four empty ones that reach into the gap (in a magnetic cell each is one spin's), each as its lowest and highest level, its filling, and at its end nearest mid-gap its shares within 2.3 bonds of each core (where an even spread gives 0.14).", "r²SCAN": {"crystal's_gap": 1.4, "highest_filled_level": 0.15, "lowest_empty_level": 0.81, "has_gap": true}, "HSE06": {"crystal's_gap": 1.84, "highest_filled_level": 0.16, "lowest_empty_level": 1.3, "has_gap": true, "bands": [[-0.78, 0.06, 1.0, 0.15, 0.15], [-0.48, 0.1, 1.0, 0.15, 0.15], [-0.48, 0.16, 1.0, 0.13, 0.13], [1.31, 1.95, 0.0, 0.34, 0.35], [1.36, 1.95, 0.0, 0.38, 0.38], [1.51, 2.04, 0.0, 0.35, 0.15], [1.53, 2.04, 0.0, 0.22, 0.52]]}, "dielectric-dependent r²SCAN hybrid": {"crystal's_gap": 1.9, "highest_filled_level": 0.16, "lowest_empty_level": 1.32, "has_gap": true}}, "structure_in_r²SCAN": {"about": "z is along the line, and y normal to {111}. The atoms nearest to a core are given as element, x, y and z in Å from its middle, and Löwdin charge in e (less the cell's mean). Atoms count as bonded within 1.2 times the crystal's bond, and like ones that share no unlike neighbour within 1.22 times their covalent radii's sum and 1.4 bonds (1.5 if both lack a neighbour).", "cell_ang": [[17.87, -16.6, 1.69], [17.47, 16.6, -1.69], [0.0, 0.0, 6.77]], "one of the two cores": {"period_ang": 3.38, "in_6.77_ang_of_line": {"rings_of_3_4_5_or_7_atoms": {}, "atoms_without_their_four_usual_neighbours": {}}, "shortest_and_longest_bonds_ang": {"B–As": [1.96, 2.36]}, "least_and_greatest_bond_angle_deg": [93, 127], "least_and_greatest_Voronoi_volume_percent_over_the_crystal's": [-2.0, 3.6], "atoms": ["As -0.42 -1.70 4.01 0.51", "As -0.42 -1.70 0.63 0.51", "As 1.45 0.99 2.12 0.51", "As 1.45 0.99 5.50 0.51", "B -1.52 -0.94 5.46 -0.52", "B -1.52 -0.94 2.07 -0.52", "B 0.36 1.76 4.06 -0.52", "B 0.36 1.76 0.67 -0.52", "B 1.50 -1.04 1.37 -0.54", "B 1.50 -1.04 4.75 -0.54", "As -1.56 1.09 1.37 0.51", "As -1.56 1.09 4.75 0.51", "As 2.52 -1.76 3.06 0.58", "As 2.52 -1.76 6.44 0.58", "B -2.57 1.80 3.06 -0.55", "B -2.57 1.80 6.44 -0.55", "B 3.39 1.71 5.38 -0.57", "B 3.39 1.71 1.99 -0.57", "B -0.43 -3.78 4.14 -0.57", "B -0.43 -3.78 0.75 -0.57", "As -3.44 -1.67 2.00 0.58", "As -3.44 -1.67 5.38 0.58", "As 0.38 3.82 4.13 0.58", "As 0.38 3.82 0.75 0.58"]}}, "notes_on_the_results": {"doubts": ["The lowest form here is split into two 30° partials, side by side. "]}, "run_times": ["r²SCAN relaxations of a clean dipole's atoms and cell, in the DFT code, 2 runs (288 atoms): 382 to 601 s each on 8 vCPUs (AMD EPYC).", "r²SCAN band edges of a clean dipole, in the DFT code, 2 runs (288 atoms): 22 to 30 s each on 16 vCPUs (AMD EPYC).", "r²SCAN band edges of a clean dipole, in the DFT code (288 atoms): 18 s on one H100.", "r²SCAN single point of a clean dipole, with a search for lower electronic states, in the DFT code (288 atoms): 155 s on 16 vCPUs (AMD EPYC).", "HSE06 single point of a clean dipole, with a search for lower electronic states, in the DFT code (288 atoms): 22 s on one H200.", "dielectric-dependent r²SCAN hybrid single point of a clean dipole, with a search for lower electronic states, in the DFT code (288 atoms): 29 s on one H200.", "a search for other forms of the cores, with the learned potential PET-MAD, 2 runs (288 atoms): 483 to 746 s each on 16 vCPUs (AMD EPYC).", "r²SCAN single point of the perfect supercell, with a search for lower electronic states, in the DFT code (288 atoms): 108 s on 16 vCPUs (AMD EPYC).", "HSE06 single point of the perfect supercell, with a search for lower electronic states, in the DFT code (288 atoms): 19 s on one H100.", "dielectric-dependent r²SCAN hybrid single point of the perfect supercell, with a search for lower electronic states, in the DFT code (288 atoms): 28 s on one H200.", "r²SCAN relaxations of a clean dipole's atoms and cell, in the DFT code (288 atoms): 21 s on one H100."]}